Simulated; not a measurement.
{"material": "P-6m2 MoP(10-10) on Fd-3m Ge(100)", "family": "metals on semiconductors and insulators", "design": {"substrate": "Ge", "film": "MoP", "fit": 1}, "method": "One abrupt interface between two stoichiometric slabs in vacuum, at 0 K, with the film strained to the substrate. Each crystal was relaxed beforehand in r²SCAN+rVV10 in VASP. The learned potential PET-MAD ranked its faces and endings, and with D3 chose the arrangement, and but for a ferromagnet set the film's thinning and inner displacements and each slab's far face, which DFT holds as they are. r²SCAN+rVV10 in our DFT code (PAW, 480 eV, dipole correction) relaxed up to 6 Å on each side of the interface, and the same atoms of each slab alone, for up to three pairs of endings. The values are those of the pair with the highest work of separation less what its two cuts cost in the potential. Band edges are those of the unstrained bulk crystals in HSE06, plus any spin–orbit shift from r²SCAN in VASP, lined up by the atoms' potentials in each slab's middle, and followed to the interface along any field there.", "check_against_measurements": {"summary": "The barriers were compared with published measurements on 249 pairs, whatever face was measured and with a pair's two barriers related by its measured gap, and were 0.45 eV off for electrons and 0.53 for holes (root mean square), with the largest misses on wide gaps. Their differences between two substrates under one metal beat predicting none, though for electrons only narrowly without the gaps of over 5 eV, but those between two metals on one substrate didn't: they were 0.44 eV off against 0.38, though 70% of those measured at 0.2 eV or more had the right sign. The works were compared with those of 62 pairs, mostly from liquid drops on ceramics or glass and then raised by 28% (the median by which the solid metals' calculated surface energies exceed their liquids' measured surface tensions), and were 0.76 J/m² too high on average, most of all on nitrides, SiC and diamond, and their differences were worse than predicting none (1.04 against 0.54 J/m²). The dipole is unchecked. Where two metals' barriers were calculated to differ by 0.65 eV or more, the measured difference was typically a third of that, so a ranking of metals is the calculation's, and may not hold in real contacts. The 25 electron barriers that were calculated at 0.6 eV or less, with 1.5 eV or more for holes, were 0.5 eV too low on average. About a fifth of the library was added after this comparison: most of its magnets, ordered alloys and semimetals, every crystal of over 24 atoms, and those with Pr, Nd or a noble gas. Eleven electron barriers with those metals, seven of them Cr's, were then 0.77 eV off, or 0.43 without Cr on BN, which was 2.2 eV too low. Three more were stopped unfinished.", "properties": {"electron barrier": {"bar": "missed, with an error in a change of substrate of 0.63 eV, against a bar of 0.40 and 1.31 for predicting no change", "least_change_taken_as_resolved": "0.65 eV"}, "hole barrier": {"bar": "missed, with an error in a change of substrate of 0.80 eV, against a bar of 0.40 and 1.71 for predicting no change", "least_change_taken_as_resolved": "0.8 eV"}}, "failed": {"a barrier's change between two metals on one substrate": "an error of 0.44 eV, against a bar of 0.40 and 0.38 for predicting no change", "work of separation": "an error in a change of 1.04 J/m², against a bar of 0.45 and 0.54 for predicting no change"}}, "known_limit": "Against measurements of liquid metals on crystals with a gap, this method's works of separation did worse than predicting no change. They are those of ideal, clean faces, and can be many times the measured ones, above all on diamond, SiC and nitrides. Our DFT code often warns that a k-mesh, which is shifted off Γ, lacks the crystal's symmetry. For 107 bulk crystals with that warning, the HSE06 gaps were within 0.1 eV of VASP's. Its effect on the slabs is untested. A slab of diamond, Si, Ge or a Si–Ge alloy has its far face, away from the interface, capped with hydrogen, which the counts of atoms include.", "warnings": ["Nothing tests whether the two crystals would react, or whether this interface could be grown. Other faces, endings or oxygen contents can give very different values."], "caution": "Some of these results are doubtful; see the notes after them.", "substrate": {"formula": "Ge", "space_group": "Fd-3m", "lattice_lengths_A": [5.658, 5.658, 5.658], "face": "(100)", "cells_in_the_ending": 1, "outer_planes_before_relaxing": "Ge, Ge at 1.4 Å, Ge at 2.8 Å", "hse06_gap_eV": 0.67, "spin_orbit_coupling_included": true, "bare_ionisation_energy_eV": 4.46, "bare_electron_affinity_eV": 3.79}, "film": {"formula": "MoP", "space_group": "P-6m2", "lattice_lengths_A": [3.229, 3.229, 3.18], "face": "(10-10)", "cells_in_the_ending": 1, "outer_planes_before_relaxing": "P, Mo at 0.9 Å, P at 2.8 Å", "bare_work_function_eV": 5.4}, "fit": "8 cells of MoP(10-10) on 5 of Ge(100), with [1-21-3] along [01-3], in 80.0 Å² and 170 atoms; the film is strained by −0.5% and −2.1% in the plane and +0.8% along its normal", "values": {"electron_barrier_eV": 0.63, "hole_barrier_eV": 0.04, "work_of_separation_J_per_m2": 1.6, "shortest_distance_across_A": 2.31, "interface_dipole_eV": 0.98}, "standard_errors": {"electron_barrier_eV": 0.2, "hole_barrier_eV": 0.2}, "definitions": {"electron_barrier_eV": "The substrate's conduction edge less the Fermi level.", "hole_barrier_eV": "The Fermi level less the substrate's valence edge.", "work_of_separation_J_per_m2": "The energy to part the interface into two relaxed slabs, with the film still strained.", "shortest_distance_across_A": "The shortest distance between an atom of the substrate and one of the film.", "interface_dipole_eV": "How far joining raises the film's levels against the substrate's, from where a common vacuum level puts them.", "standard_errors": "Rough allowances for tied endings, a field in a slab or charge in r²SCAN's bands. They aren't statistical, and leave out the method's own error."}, "search": ["the learned potential PET-MAD, with D3's dispersion, relaxed 32 placings, and has a work of separation of 1.79 J/m² for this one", "Ge ends, before relaxing and in one cell of its face, in Ge, Ge at 1.4 Å, Ge at 2.8 Å", "MoP ends, before relaxing and in one cell of its face, in P, Mo at 0.9 Å, P at 2.8 Å"], "other_endings": [], "bonding": "shortest distance across 2.31 Å (P–Ge, the film's atom first); contacts within 1.17 times their covalent radii and 0.7 Å of both atoms' shortest: P–Ge 6.2 per nm² at 2.31–2.45 Å, Mo–Ge 3.7 per nm² at 2.80–3.05 Å", "structure": {"cell_A": [[4.001, 8.002, 0.0], [-8.002, 4.001, 0.0], [0.0, 0.0, 50.4]], "symbols": "Ge Ge Ge Ge Ge Ge Ge Ge Ge Ge Ge Ge Ge Ge Ge Ge H H Ge Ge Ge Ge Ge Ge Ge Ge Ge Ge Ge Ge Ge Ge Ge Ge H H Ge Ge Ge Ge Ge Ge Ge Ge Ge Ge Ge Ge Ge Ge Ge Ge H H Ge Ge Ge Ge Ge Ge Ge Ge Ge Ge Ge Ge Ge Ge Ge Ge H H Ge Ge Ge Ge Ge Ge Ge Ge Ge Ge Ge Ge Ge Ge Ge Ge H H Mo P Mo P Mo P Mo P Mo P Mo P Mo P Mo P Mo P Mo P Mo P Mo P Mo P Mo P Mo P Mo P Mo P Mo P Mo P Mo P Mo P Mo P Mo P Mo P Mo P Mo P Mo P Mo P Mo P Mo P Mo P Mo P Mo P Mo P Mo P Mo P Mo P Mo P Mo P Mo P", "substrate_atoms": 90, "positions_from_the_learned_potential_A": [[-4.0, 6.01, 8.1], [-4.0, 4.01, 9.47], [-2.0, 4.01, 10.88], [-2.0, 6.01, 12.3], [-4.0, 6.0, 13.72], [-4.0, 8.0, 15.13], [-2.0, 8.0, 16.55], [-2.0, 6.0, 17.96], [-4.0, 6.0, 19.38], [-4.0, 4.0, 20.79], [-2.0, 4.0, 22.21], [-2.0, 6.0, 23.62], [-3.99, 6.07, 25.04], [-4.03, 4.09, 26.42], [-1.97, 3.92, 27.7], [-1.14, 5.79, 28.97], [-2.81, 6.02, 7.15], [-5.19, 6.01, 7.16], [-4.0, 10.01, 8.1], [-4.0, 8.01, 9.47], [-2.0, 8.01, 10.88], [-2.0, 10.01, 12.3], [-4.0, 10.0, 13.72], [-4.0, 12.0, 15.13], [-6.0, 4.0, 16.55], [-2.0, 10.0, 17.96], [-4.0, 10.0, 19.38], [-4.0, 8.0, 20.79], [-2.0, 8.0, 22.21], [-2.0, 10.0, 23.62], [-3.99, 9.96, 25.11], [-3.94, 7.97, 26.63], [-1.95, 8.03, 28.17], [-1.29, 10.22, 29.45], [-2.81, 10.02, 7.15], [2.81, 6.01, 7.16], [0.01, 2.01, 8.1], [0.0, 0.01, 9.47], [-6.0, 4.01, 10.88], [-6.0, 6.01, 12.3], [-0.0, 2.0, 13.72], [-0.0, 4.0, 15.13], [-6.0, 8.0, 16.55], [-6.0, 6.0, 17.96], [0.0, 2.0, 19.38], [0.0, 0.0, 20.79], [-6.0, 4.0, 22.21], [-6.0, 6.0, 23.62], [0.0, 1.87, 24.99], [-4.0, 11.96, 26.55], [-5.97, 4.06, 27.95], [-6.43, 6.06, 29.37], [-6.81, 6.02, 7.15], [-1.19, 2.01, 7.16], [0.01, 6.01, 8.1], [0.0, 4.01, 9.47], [-6.0, 8.01, 10.88], [2.0, 6.01, 12.3], [-0.0, 6.0, 13.72], [-0.0, 8.0, 15.13], [2.0, 8.0, 16.55], [2.0, 6.0, 17.96], [0.0, 6.0, 19.38], [-0.0, 4.0, 20.79], [-6.0, 8.0, 22.21], [2.0, 6.0, 23.62], [-0.01, 6.03, 25.03], [-0.01, 3.9, 26.27], [1.89, 3.96, 27.78], [1.36, 6.0, 28.94], [1.19, 6.02, 7.15], [-1.19, 6.01, 7.16], [-4.0, 2.01, 8.1], [0.0, 8.01, 9.47], [2.0, 8.01, 10.88], [-2.0, 2.0, 12.3], [-0.0, 10.0, 13.72], [-4.0, 4.0, 15.13], [-2.0, 4.0, 16.55], [-2.0, 2.0, 17.96], [-4.0, 2.0, 19.38], [-0.0, 8.0, 20.79], [2.0, 8.0, 22.21], [-2.0, 2.0, 23.62], [-4.02, 2.04, 25.04], [-0.06, 8.06, 26.47], [1.95, 8.12, 27.89], [-2.68, 2.14, 29.28], [-2.81, 2.02, 7.15], [-1.19, 10.01, 7.16], [-4.26, 8.93, 43.25], [-5.26, 6.93, 42.51], [-5.75, 8.44, 40.6], [-6.75, 6.43, 39.66], [-4.25, 8.93, 37.79], [-5.25, 6.93, 36.84], [-5.75, 8.43, 34.99], [-6.75, 6.43, 34.06], [0.74, 3.93, 32.25], [-5.26, 6.91, 31.23], [-6.26, 4.93, 43.25], [-3.25, 10.93, 42.51], [-7.75, 4.43, 40.6], [-4.75, 10.43, 39.66], [-6.25, 4.93, 37.79], [-3.25, 10.93, 36.84], [-7.76, 4.43, 34.98], [-4.75, 10.44, 34.04], [2.79, 7.95, 32.24], [-3.26, 10.9, 31.13], [-3.26, 5.93, 43.25], [-4.26, 3.93, 42.51], [-4.75, 5.43, 40.6], [-5.75, 3.43, 39.66], [-3.25, 5.93, 37.79], [-4.25, 3.93, 36.84], [-4.74, 5.43, 34.98], [-5.75, 3.42, 34.05], [-6.25, 4.9, 32.25], [-4.25, 3.94, 31.13], [-0.26, 6.93, 43.25], [-1.25, 4.93, 42.51], [-1.75, 6.43, 40.6], [-2.75, 4.43, 39.66], [-0.25, 6.93, 37.79], [-1.25, 4.93, 36.84], [-1.76, 6.42, 34.99], [-2.75, 4.4, 34.02], [-3.28, 5.92, 32.27], [-1.27, 5.02, 31.19], [-1.26, 9.93, 43.25], [-2.25, 7.93, 42.51], [-2.75, 9.44, 40.6], [-3.75, 7.43, 39.66], [-1.25, 9.93, 37.79], [-2.25, 7.93, 36.84], [-2.76, 9.43, 34.99], [-3.76, 7.43, 34.06], [-4.25, 8.93, 32.23], [-2.28, 7.9, 31.21], [-2.26, 2.93, 43.25], [0.75, 8.93, 42.51], [-3.75, 2.43, 40.6], [-0.75, 8.43, 39.66], [-2.25, 2.93, 37.79], [0.75, 8.93, 36.84], [-3.75, 2.43, 34.98], [-0.76, 8.44, 34.07], [-1.26, 9.92, 32.2], [0.76, 8.87, 31.26], [0.75, 3.93, 43.25], [-0.25, 1.93, 42.51], [-0.75, 3.43, 40.6], [-1.75, 1.43, 39.66], [0.75, 3.93, 37.79], [-0.25, 1.93, 36.84], [-0.75, 3.43, 34.98], [-1.75, 1.45, 34.02], [-2.23, 2.93, 32.12], [-0.18, 1.94, 31.12], [2.75, 7.93, 43.25], [1.75, 5.93, 42.51], [1.25, 7.43, 40.6], [0.25, 5.43, 39.66], [2.75, 7.93, 37.79], [1.75, 5.93, 36.84], [1.25, 7.44, 34.99], [0.25, 5.43, 34.07], [-0.26, 6.95, 32.3], [1.75, 5.93, 31.22]], "relaxed_positions_A": [[-4.0, 6.01, 8.1], [-4.0, 4.01, 9.47], [-2.0, 4.01, 10.88], [-2.0, 6.01, 12.3], [-4.0, 6.0, 13.72], [-4.0, 8.0, 15.13], [-2.0, 8.0, 16.55], [-2.0, 6.0, 17.96], [-4.0, 6.0, 19.38], [-4.0, 4.0, 20.79], [-2.0, 4.0, 22.21], [-2.0, 6.0, 23.62], [-4.0, 6.07, 25.04], [-4.04, 4.08, 26.43], [-1.97, 3.96, 27.71], [-1.17, 5.86, 29.0], [-2.81, 6.02, 7.15], [-5.19, 6.01, 7.16], [-4.0, 10.01, 8.1], [-4.0, 8.01, 9.47], [-2.0, 8.01, 10.88], [-2.0, 10.01, 12.3], [-4.0, 10.0, 13.72], [-4.0, 12.0, 15.13], [-6.0, 4.0, 16.55], [-2.0, 10.0, 17.96], [-4.0, 10.0, 19.38], [-4.0, 8.0, 20.79], [-2.0, 8.0, 22.21], [-2.0, 10.0, 23.62], [-4.0, 9.97, 25.09], [-3.95, 7.98, 26.6], [-1.92, 8.05, 28.08], [-1.25, 10.12, 29.4], [-2.81, 10.02, 7.15], [2.81, 6.01, 7.16], [0.01, 2.01, 8.1], [0.0, 0.01, 9.47], [-6.0, 4.01, 10.88], [-6.0, 6.01, 12.3], [0.0, 2.0, 13.72], [0.0, 4.0, 15.13], [-6.0, 8.0, 16.55], [-6.0, 6.0, 17.96], [0.0, 2.0, 19.38], [0.0, 0.0, 20.79], [-6.0, 4.0, 22.21], [-6.0, 6.0, 23.62], [0.01, 1.89, 24.99], [-3.99, 11.96, 26.53], [-5.97, 4.02, 27.96], [-6.42, 6.02, 29.38], [-6.81, 6.02, 7.15], [-1.19, 2.01, 7.16], [0.01, 6.01, 8.1], [0.0, 4.01, 9.47], [-6.0, 8.01, 10.88], [2.0, 6.01, 12.3], [0.0, 6.0, 13.72], [0.0, 8.0, 15.13], [2.0, 8.0, 16.55], [2.0, 6.0, 17.96], [0.0, 6.0, 19.38], [0.0, 4.0, 20.79], [-6.0, 8.0, 22.21], [2.0, 6.0, 23.62], [-0.0, 6.02, 25.02], [0.0, 3.91, 26.28], [1.9, 3.95, 27.81], [1.33, 6.02, 28.94], [1.19, 6.02, 7.15], [-1.19, 6.01, 7.16], [-4.0, 2.01, 8.1], [0.0, 8.01, 9.47], [2.0, 8.01, 10.88], [-2.0, 2.0, 12.3], [0.0, 10.0, 13.72], [-4.0, 4.0, 15.13], [-2.0, 4.0, 16.55], [-2.0, 2.0, 17.96], [-4.0, 2.0, 19.38], [0.0, 8.0, 20.79], [2.0, 8.0, 22.21], [-2.0, 2.0, 23.62], [-4.01, 2.05, 25.03], [-0.03, 8.05, 26.43], [1.97, 8.11, 27.88], [-2.65, 2.12, 29.24], [-2.81, 2.02, 7.15], [-1.19, 10.01, 7.16], [-4.26, 8.95, 43.27], [-5.26, 6.95, 42.53], [-5.76, 8.45, 40.63], [-6.76, 6.45, 39.69], [-4.25, 8.95, 37.82], [-5.25, 6.95, 36.87], [-5.75, 8.44, 35.02], [-6.75, 6.44, 34.06], [0.73, 3.94, 32.24], [-5.25, 6.95, 31.2], [-6.26, 4.95, 43.27], [-3.26, 10.95, 42.53], [-7.76, 4.45, 40.63], [-4.76, 10.45, 39.69], [-6.25, 4.95, 37.82], [-3.25, 10.95, 36.87], [-7.76, 4.44, 35.01], [-4.76, 10.45, 34.06], [2.78, 7.96, 32.24], [-3.27, 10.93, 31.11], [-3.26, 5.95, 43.27], [-4.26, 3.95, 42.53], [-4.76, 5.45, 40.63], [-5.76, 3.45, 39.69], [-3.25, 5.95, 37.82], [-4.25, 3.94, 36.87], [-4.75, 5.44, 35.01], [-5.76, 3.45, 34.04], [-6.26, 4.92, 32.22], [-4.26, 4.0, 31.14], [-0.26, 6.95, 43.27], [-1.26, 4.95, 42.53], [-1.76, 6.45, 40.63], [-2.75, 4.45, 39.69], [-0.25, 6.95, 37.82], [-1.25, 4.95, 36.87], [-1.75, 6.45, 35.01], [-2.75, 4.43, 34.03], [-3.27, 5.95, 32.26], [-1.24, 5.0, 31.18], [-1.26, 9.95, 43.27], [-2.26, 7.95, 42.53], [-2.76, 9.45, 40.63], [-3.75, 7.45, 39.69], [-1.25, 9.95, 37.82], [-2.25, 7.95, 36.87], [-2.76, 9.45, 35.01], [-3.75, 7.45, 34.07], [-4.23, 8.95, 32.23], [-2.26, 7.94, 31.22], [-2.26, 2.95, 43.27], [0.74, 8.95, 42.53], [-3.76, 2.45, 40.63], [-0.75, 8.45, 39.69], [-2.25, 2.95, 37.82], [0.75, 8.95, 36.87], [-3.75, 2.45, 34.99], [-0.76, 8.46, 34.08], [-1.25, 9.95, 32.2], [0.78, 8.88, 31.25], [0.74, 3.95, 43.27], [-0.26, 1.95, 42.53], [-0.75, 3.45, 40.63], [-1.75, 1.45, 39.69], [0.75, 3.95, 37.82], [-0.25, 1.94, 36.87], [-0.76, 3.44, 35.01], [-1.75, 1.46, 34.03], [-2.24, 2.95, 32.13], [-0.21, 1.95, 31.04], [2.74, 7.95, 43.27], [1.74, 5.95, 42.53], [1.25, 7.45, 40.63], [0.25, 5.45, 39.69], [2.75, 7.95, 37.82], [1.75, 5.95, 36.87], [1.25, 7.45, 35.01], [0.25, 5.44, 34.08], [-0.27, 6.97, 32.29], [1.74, 5.93, 31.22]], "largest_force_eV_per_A": 0.045}, "notes_on_the_results": {"warnings": ["The Fermi level has reached r²SCAN's own valence band, whose carriers hold it back, so the barriers are less sure. The edges are read just behind the relaxed atoms."]}, "run_times": ["structure search with the learned potential PET-MAD and D3 (170 atoms): 371 s on 16 vCPUs (AMD EPYC).", "r²SCAN+rVV10 potentials and edges of a bulk crystal in our DFT code (2 atoms): 3 s on 16 vCPUs (AMD EPYC).", "HSE06 band edges of a bulk crystal in our DFT code (2 atoms): 4 s on 16 vCPUs (AMD EPYC).", "r²SCAN+rVV10 relaxation of a slab in our DFT code, 3 runs (80 to 170 atoms): 69 to 392 s each on 16 vCPUs (AMD EPYC, Intel Xeon).", "r²SCAN+rVV10 single point of a slab in our DFT code (170 atoms): 224 s on 60 vCPUs (AMD EPYC).", "r²SCAN+rVV10 single point of a slab in our DFT code, 2 runs (80 to 90 atoms): 102 to 145 s each on 16 vCPUs (AMD EPYC, Intel Xeon)."]}